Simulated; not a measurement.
{"formula": "La2MnNi9", "space_group": "Cmmm", "property": "plasma frequency and Fermi velocity", "method": {"name": "r²SCAN", "program": "The DFT code and BoltzTraP2 26.3.1", "known_error": "In our tests on 28 metals, its plasma frequencies missed the measured ones by 13% in the median and were mostly too high, most of all in the magnets Fe and FeSn, at 1.7 and 2.6 times the measured."}, "notes": ["BoltzTraP2 interpolated the bands from 1379 irreducible k-points. The sums over the Fermi surface are at 300 K, without spin–orbit coupling. The plasma frequency is Drude's, unscreened. All electrons are taken to have one mean free path λ, which isn't calculated. Correlations that make electrons heavier are left out.", "These are the figures of the magnetic order that is given, and can change much with that order.", "The remaining notes are on the crystal's structure and ground state.", "r²SCAN can give a metal moments that are too large, or that the real one lacks, and can choose the wrong order."], "values": {"plasma_frequency_eV": 3.41, "rms_fermi_velocity_1e5_m_per_s": 3.17, "resistivity_times_mean_free_path_1e-16_ohm_m2": 15.4, "lowest_plasma_frequency_eV": 3.19, "highest_plasma_frequency_eV": 3.53, "resistivity_times_mean_free_path_along_best_axis_1e-16_ohm_m2": 13.9, "resistivity_times_mean_free_path_along_worst_axis_1e-16_ohm_m2": 17.3, "spin_polarisation_of_current_percent": 27}, "structure": {"cell": {"a": 4.996, "b": 8.63, "c": 7.989}, "sites": [["La", "4k", 0, 0, 0.2614], ["Mn", "2b", 0.5, 0, 0], ["Ni", "2c", 0.5, 0, 0.5], ["Ni", "4e", 0.25, 0.25, 0], ["Ni", "4f", 0.25, 0.25, 0.5], ["Ni", "8n", 0, 0.3288, 0.2515]], "relaxed_in": "r²SCAN", "starting_structure": "a guess, made by putting other elements into another crystal's structure, and relaxing or resizing it with learned potentials"}, "ground_state": {"method": "r²SCAN", "program": "dft", "energy_above_hull_meV_per_atom": 13, "magnetic_order": "ferromagnetic"}, "notes_on_the_results": {"notes": ["The plasma frequency is 3.53 eV along c, 3.50 along a and 3.19 along b, with a root mean square of 3.41.", "The resistivity times λ is 13.9 × 10⁻¹⁶ Ω m² along a, 15.5 along c and 17.3 along b, with a harmonic mean of 15.4.", "The mean plasma frequency is 2.72 eV for the majority spin and 2.06 eV for the minority spin, which add in squares. In these sums the two spins have 0.16 and 0.48 states per eV and atom, with root-mean-square velocities of 5.06 and 2.21 × 10⁵ m/s. With one relaxation time, the current's spin polarisation is 27%, in favour of the majority spin."]}, "run_times": {"this_property": ["r²SCAN single point with band energies, 11 runs (12 atoms, 480 k-points, spin-polarised): from 16 s (bands at 93 k-points) to 55 s (bands at 320 k-points) on 16 vCPUs (AMD EPYC), summing to 7.1 min.", "BoltzTraP2, band interpolation and Boltzmann transport, 4 runs (12 atoms, 22 bands): from 7 s (93 irreducible k-points) to 17 s (1,379 irreducible k-points) on 4 vCPUs (Intel Xeon), summing to 40 s.", "Together these used 1.9 vCPU-hours."]}}